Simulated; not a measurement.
{"reaction": "Mo((CH3)3CN)2(N(CH3)2)2 + Si2H6 → Mo((CH3)3CN)2(N(CH3)2)(SiH3) + SiH3N(CH3)2", "what": "Silylation in the gas: N(CH3)2 on Mo changes places with SiH3 on the Si of Si2H6.", "abbreviations": {"(CH3)3CN": "tert-butylimido, bound by N"}, "about": "One reaction of two uncharged molecules in the gas. The first is a precursor for atomic layer or chemical vapour deposition, a fragment of one or the product of its earlier exchanges, and the other a co-reactant, etchant, by-product or radical that it may meet. Such reactions run where doses overlap, and are only analogues of those on a surface. The reaction was listed by rule, so the same pair may react faster in another way, and its molecules may never have been made. Each is taken as a monomer, though some, such as BH3 and many of Al's, dimerise. Formulas show which atoms are joined, and no multiple bonds.", "method": {"program": "PySCF 2.15.1, in Gaussian basis sets with density fitting. Elements beyond Kr have scalar-relativistic core potentials, and lighter ones no relativity.", "search": "The learned potential OrbMol-v2 searched each molecule's shapes, conformers and spins. It sought the path from random guesses with the bonds half made, and by drawing the free molecules together, and followed each saddle down on both sides. Isomers of one complex are taken to interconvert freely.", "structures": "The lowest few forms of each molecule and the lowest path's saddles were relaxed in ωB97X-D3(BJ), in def2-TZVP with def2-SVP on C and H. So were that path's intermediates, and the reactants' complex and the deepest one where the potential binds them by over 34 kJ/mol, in one whole spin. That functional also gave the harmonic vibrations (by finite differences), the dipoles, the Mayer bond orders and the Hirshfeld charges, whose free atoms are spherical, spin-restricted Hartree–Fock ones.", "energies": "Single points on those structures in def2-TZVPD, with no counterpoise correction. ωB97M-V is the main method, and each molecule has the spin that is lowest in it. Open shells are unrestricted, and so is a singlet saddle, pair's complex or molecule with a partly filled d shell, where ωB97X-D3(BJ) finds that lower. Those states were tested for stability only in that functional, from which the others start. The d⁰ molecules of Cr, Ru and Os were tested too, unless a doubt says otherwise, but are taken as open shells only where all four functionals prefer that by 8 kJ/mol or more, since exact exchange favours it. Other singlet molecules are restricted and untested. r²SCAN has no exact exchange, and usually puts barriers too low. Spin–orbit coupling is left out, but for the levels of free O, OH and halogen atoms, which are from separate first-order PBE0 runs in our DFT code.", "thermal_terms": "Ideal gases at 1 bar, of rigid rotors with unscaled harmonic vibrations, each in one conformer. The entropy of modes under about 100 cm⁻¹ is damped by Grimme's formula. All the methods share these terms.", "rates": "Transition-state theory from the free reactants over each saddle, with Eckart's tunnelling. That is in series with their meeting, as hard spheres 5 Å across, and with the products' parting, by detailed balance with such a meeting (or for a single product, with its falling apart at kT/h). They're forward rates, in the limit of high pressure, with any complex in a steady state. An error of 10 kJ/mol changes one eightfold at 300 °C. The shared entropies' error can be tenfold too, and isn't in the spread."}, "known_errors": ["Against measurements on small molecules, ωB97M-V missed three of our five marks. Its reaction enthalpies are off by 7 kJ/mol on average (8%) in 27 cases with no transition metal, which passed, and by 20 (24%) in 14 with one, which missed. Its 16 rates of abstraction are off threefold on average, which passed. Its 12 other rates are off twentyfold, and their changes between like cases by 106%, which missed. The worst are its only two of transition metals: Ti(NMe2)4 with NH3 is ten million times too slow, for no known reason, and Fe(CO)4 with H2, which changes spin, 20,000 times too fast. Its 20 activation energies are off by 7 kJ/mol (42%), which missed. In that order CCSD(T), which lacks that Ti case, is off by 6%, 16%, elevenfold, eightfold and 21%. Four more cases have no calculated rate. Nearly all the rates are of silanes and germanes, and none is of Mo, W, Ru, Rh or Ir, nor of an exchange between centres, a silylation, an addition to an oxo or a transfer of O.", "In 47 random cases with a rate, most of them small, a separate search from other random starts gave one over ten times higher in 1 (2%), by 300,000 times, and over ten times lower in 2.", "DFT refines only the potential's lowest saddle for a stage, unless that fails. "], "molecules": {"Mo((CH3)3CN)2(N(CH3)2)2": {"spin": "singlet", "reacting_bonds": ["Mo–N 1.96 Å, order 0.81"], "charges_e": ["Mo +0.76"], "dipole_D": 0.44, "symmetry_number": 2}, "Si2H6": {"spin": "singlet", "reacting_bonds": ["Si–Si 2.33 Å, order 0.95"], "charges_e": ["Si +0.20"], "dipole_D": 0.0, "symmetry_number": 6}, "Mo((CH3)3CN)2(N(CH3)2)(SiH3)": {"spin": "singlet", "reacting_bonds": ["Mo–Si 2.52 Å, order 0.92"], "charges_e": ["Mo +0.61"], "dipole_D": 2.65, "symmetry_number": 1}, "SiH3N(CH3)2": {"spin": "singlet", "reacting_bonds": ["Si–N 1.72 Å, order 1.11"], "charges_e": ["Si +0.34"], "dipole_D": 1.06, "symmetry_number": 1}}, "reaction_enthalpy_at_298_K_kJ_mol": {"ωB97M-V": -30.3, "PW6B95-D3(BJ)": -20.8, "PBE0-D3(BJ)": -14.3, "r²SCAN-D4": -7.4, "range": "22.9 kJ/mol, 126% of their mean size", "signs": "agree"}, "of_which_zero_point_kJ_mol": 5.5, "reaction_entropy_at_298_K_J_mol_K": 16.7, "ωB97M-V_reaction_free_energy_at_1_bar_kJ_mol": {"100 °C": -36.8, "200 °C": -38.9, "300 °C": -41.0, "400 °C": -43.1}, "paths": [{"whole_spin": "singlet", "tries": 224, "path": "The lowest found. A lower one may exist.", "stages": [{"imaginary_mode_cm-1": "122i", "enthalpy_over_the_free_reactants_at_298_K_kJ_mol": {"ωB97M-V": 65.2, "PW6B95-D3(BJ)": 51.2, "PBE0-D3(BJ)": 57.7, "r²SCAN-D4": 67.5, "range": "16.3 kJ/mol, 27% of their mean size", "signs": "agree"}, "of_which_zero_point_kJ_mol": 15.9, "entropy_at_298_K_J_mol_K": -234.8, "parting": ["Mo–N 2.19 Å, order 0.41", "Si–Si 2.53 Å, order 0.62"], "forming": ["Mo–Si 2.79 Å, order 0.51", "Si–N 1.91 Å, order 0.61"], "other_bonds_between_the_two": ["Mo–Si 2.94 Å, order 0.26"], "charge_on_the_first_reactants_atoms_e": 0.23, "structure_Å": "Mo 0.00 0.00 0.00; C -2.66 2.32 -2.02; H -2.96 3.22 -2.57; H -3.34 2.18 -1.17; H -2.76 1.45 -2.68; C -1.21 2.46 -1.53; C -0.26 2.65 -2.73; H 0.79 2.68 -2.38; H -0.36 1.82 -3.44; H -0.48 3.59 -3.25; C -1.07 3.63 -0.55; H -0.03 3.74 -0.23; H -1.39 4.57 -1.04; H -1.70 3.47 0.34; N -0.83 1.22 -0.88; C 2.85 2.35 0.51; H 3.40 1.65 -0.14; H 2.12 2.89 -0.11; H 3.56 3.08 0.93; C 2.13 1.59 1.63; C 3.14 0.82 2.49; H 3.85 1.51 2.98; H 2.63 0.24 3.27; H 3.72 0.11 1.87; C 1.31 2.55 2.51; H 0.80 2.00 3.31; H 1.97 3.30 2.97; H 0.56 3.07 1.90; N 1.24 0.62 1.03; C 0.50 -1.05 -2.77; H -0.57 -0.81 -2.79; H 1.01 -0.39 -3.50; H 0.62 -2.09 -3.11; N 1.05 -0.86 -1.44; C 2.43 -1.29 -1.34; H 2.53 -2.37 -1.57; H 3.06 -0.73 -2.05; H 2.81 -1.12 -0.32; C -2.33 0.91 1.89; H -2.78 1.34 0.99; H -3.13 0.64 2.59; H -1.69 1.67 2.37; N -1.54 -0.27 1.53; C -1.02 -0.91 2.75; H -0.42 -1.79 2.50; H -1.85 -1.23 3.40; H -0.37 -0.21 3.30; Si -0.31 -2.77 0.05; H -0.28 -3.35 -1.31; H -1.01 -3.78 0.93; H 1.07 -2.74 0.64; Si -2.48 -1.52 0.42; H -3.25 -2.10 1.57; H -2.72 -2.62 -0.60; H -3.20 -0.43 -0.30"}], "lowest_complexes_found": [{"what": "the products' complex", "enthalpy_over_the_free_reactants_at_298_K_kJ_mol": {"ωB97M-V": -70.0, "PW6B95-D3(BJ)": -54.9, "PBE0-D3(BJ)": -48.9, "r²SCAN-D4": -29.3, "range": "40.7 kJ/mol, 80% of their mean size", "signs": "agree"}, "entropy_at_298_K_J_mol_K": -229.0, "parting": ["Mo–N 2.21 Å, order 0.46", "Si–Si 4.97 Å, order 0.00"], "forming": ["Mo–Si 2.53 Å, order 0.86", "Si–N 1.87 Å, order 0.73"], "other_bonds_between_the_two": ["N–Si 2.01 Å, order 0.56"], "charge_on_the_first_reactants_atoms_e": 0.27}]}], "rates": {"°C": [100, 200, 300, 400], "log10_rate_constant_cm3_per_molecule_and_s": {"ωB97M-V": [-27.7, -25.5, -24.0, -22.9], "PW6B95-D3(BJ)": [-25.7, -23.9, -22.7, -21.8], "PBE0-D3(BJ)": [-26.6, -24.6, -23.3, -22.3], "r²SCAN-D4": [-28.0, -25.7, -24.2, -23.0], "range": [2.3, 1.8, 1.5, 1.2]}, "ωB97M-V_log10_chance_per_collision": [-18.2, -16.0, -14.5, -13.5], "ωB97M-V_limited_at_300_°C_by": "a saddle", "ωB97M-V_tunnelling_factor_at_the_highest_saddle": [1.0, 1.0, 1.0, 1.0]}, "run_times": ["search over shapes, conformers and spins, with the learned potential OrbMol-v2, 2 runs (42 to 47 atoms): 202 to 395 s each on 16 vCPUs (AMD EPYC).", "ωB97X-D3(BJ) relaxations and vibrations, and single points in four functionals, in PySCF, 2 runs (42 to 47 atoms): 6,169 to 9,578 s each on 32 vCPUs (AMD EPYC, Intel Xeon).", "search over shapes, conformers and spins, with the learned potential OrbMol-v2, 2 runs (8 to 13 atoms): 16 to 20 s each on 4 vCPUs (AMD EPYC, Intel Xeon).", "ωB97X-D3(BJ) relaxations and vibrations, and single points in four functionals, in PySCF, 2 runs (8 to 13 atoms): 60 to 245 s each on 4 vCPUs (AMD EPYC).", "search for a reaction's path, with the learned potential OrbMol-v2 (55 atoms): 4,978 s on 16 vCPUs (AMD EPYC).", "ωB97X-D3(BJ) saddle search and vibrations, and single points in four functionals, in PySCF (55 atoms): 25,322 s on 32 vCPUs (AMD EPYC).", "ωB97X-D3(BJ) relaxation of a complex, its vibrations, and single points in four functionals, in PySCF (55 atoms): 26,541 s on 32 vCPUs (AMD EPYC).", "search for a reaction's path, with the learned potential OrbMol-v2 (55 atoms): 3,557 s on 32 vCPUs (AMD EPYC)."]}